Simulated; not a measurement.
{"material": "P4/mmm NbIr(110) on Pm-3m LaAlO₃(110)", "family": "metals on semiconductors and insulators", "design": {"substrate": "LaAlO3 Pm-3m", "film": "NbIr", "fit": 1}, "method": "One abrupt interface between two stoichiometric slabs in vacuum, at 0 K, with the film strained to the substrate. Indices are on the axes of each space group's standard setting. Each crystal was relaxed beforehand in r²SCAN+rVV10 in VASP. The learned potential PET-MAD ranked its faces and endings, and with D3 chose the arrangement, and but for magnetic metals and some other magnets set the film's thinning and inner displacements and each slab's far face, which DFT holds as they are. r²SCAN+rVV10 in our DFT code (PAW, 480 eV, dipole correction) relaxed up to 6 Å on each side of the interface, and the same atoms of each slab alone, for up to three pairs of endings. The values are those of the pair with the highest work of separation less the cost of its two cuts, which is the potential's less what the bare slabs gain in DFT. Band edges are those of the unstrained bulk crystals in HSE06, plus any spin–orbit shift from r²SCAN in VASP, lined up by the atoms' potentials in each slab's middle, and followed to the interface along any field there.", "check_against_measurements": {"summary": "The barriers were compared with published measurements on 249 pairs, whatever face was measured and with a pair's two barriers related by its measured gap, and were 0.45 eV off for electrons and 0.53 for holes (root mean square), with the largest misses on wide gaps. Their differences between two substrates under one metal beat predicting none, though for electrons only narrowly without the gaps of over 5 eV, but those between two metals on one substrate didn't: they were 0.44 eV off against 0.38, though 70% of those measured at 0.2 eV or more had the right sign. The works were compared with those of 62 pairs, mostly from liquid drops on ceramics or glass and then raised by 28% (the median by which the solid metals' calculated surface energies exceed their liquids' measured surface tensions), and were 0.76 J/m² too high on average, most of all on nitrides, SiC and diamond, and their differences were worse than predicting none (1.04 against 0.54 J/m²). The dipole is unchecked. Where two metals' barriers were calculated to differ by 0.65 eV or more, the measured difference was typically a third of that, so a ranking of metals is the calculation's, and may not hold in real contacts. The 25 electron barriers that were calculated at 0.6 eV or less, with 1.5 eV or more for holes, were 0.5 eV too low on average. About a fifth of the library was added after this comparison: most of its magnets, ordered alloys and semimetals, every crystal of over 24 atoms, and those with Pr, Nd or a noble gas. Eleven electron barriers with those metals, seven of them Cr's, were then 0.77 eV off, or 0.43 without Cr on BN, which was 2.2 eV too low. Three more were stopped unfinished.", "properties": {"electron barrier": {"bar": "missed, with an error in a change of substrate of 0.63 eV, against a bar of 0.40 and 1.31 for predicting no change", "least_change_taken_as_resolved": "0.65 eV"}, "hole barrier": {"bar": "missed, with an error in a change of substrate of 0.80 eV, against a bar of 0.40 and 1.71 for predicting no change", "least_change_taken_as_resolved": "0.8 eV"}}, "failed": {"a barrier's change between two metals on one substrate": "an error of 0.44 eV, against a bar of 0.40 and 0.38 for predicting no change", "work of separation": "an error in a change of 1.04 J/m², against a bar of 0.45 and 0.54 for predicting no change"}}, "known_limit": "Against measurements of liquid metals on crystals with a gap, this method's works of separation did worse than predicting no change. They are those of ideal, clean faces, and can be many times the measured ones, above all on diamond, SiC and nitrides.", "warnings": ["Nothing tests how far the two crystals would react in time, or whether this interface could be grown. Other faces, endings or oxygen contents can give very different values."], "caution": "Some of these results are doubtful; see the notes after them.", "substrate": {"formula": "LaAlO3", "space_group": "Pm-3m", "lattice_lengths_A": [3.775, 3.775, 3.775], "face": "(110)", "cells_in_the_ending": 1, "outer_planes_before_relaxing": "O, LaAlO at 1.3 Å, O₂ at 2.7 Å (the cut goes through a plane of O₂, and leaves it partly filled, with O)", "on_the_relaxed_bare_face": "each element's outermost atom lies at a depth of 0.0 Å for O, 0.9 Å for La and 1.1 Å for Al", "hse06_gap_eV": 4.87, "r2scan_rvv10_gap_without_spin_orbit_coupling_eV": 4.0, "spin_orbit_coupling_included": true, "bare_ionisation_energy_eV": 7.39, "bare_electron_affinity_eV": 2.52}, "film": {"formula": "NbIr", "space_group": "P4/mmm", "lattice_lengths_A": [2.853, 2.853, 3.857], "face": "(110)", "cells_in_the_ending": 1, "outer_planes_before_relaxing": "NbIr, NbIr at 2.0 Å", "on_the_relaxed_bare_face": "each element's outermost atom lies at a depth of 0.0 Å for Nb and 0.2 Å for Ir", "note": "The lattice lengths are the unstrained crystal's, and the bare levels the strained film's.", "bare_work_function_eV": 4.62}, "fit": "4 cells of NbIr(110) on 3 of LaAlO₃(110), with [001] along [001], in 60.5 Å² and 153 atoms; the film is strained by −0.8% and −2.1% in the plane and +1.6% along its normal", "values": {"electron_barrier_eV": 1.34, "hole_barrier_eV": 3.52, "work_of_separation_J_per_m2": 2.36, "shortest_distance_across_A": 1.93, "interface_dipole_eV": 0.75}, "standard_errors": {}, "definitions": {"electron_barrier_eV": "The substrate's conduction edge less the Fermi level.", "hole_barrier_eV": "The Fermi level less the substrate's valence edge.", "work_of_separation_J_per_m2": "The energy to part the interface into two relaxed slabs, with the film still strained.", "shortest_distance_across_A": "The shortest distance between an atom of the substrate and one of the film.", "interface_dipole_eV": "How far joining raises the film's levels against the substrate's, from where a common vacuum level puts them."}, "search": ["the learned potential PET-MAD, with D3's dispersion, relaxed 32 placings, and has a work of separation of 2.24 J/m² for this one", "LaAlO₃ ends, before relaxing and in one cell of its face, in O, LaAlO at 1.3 Å, O₂ at 2.7 Å (the cut goes through a plane of O₂, and leaves it partly filled, with O)", "NbIr ends, before relaxing and in one cell of its face, in NbIr, NbIr at 2.0 Å", "NbIr's (110) is (100) on the fcc-like axes that are often used for it"], "other_endings": [], "bonding": "shortest distance across 1.93 Å (Nb–O, the film's atom first); contacts within 1.17 times their covalent radii and 0.7 Å of both atoms' shortest: Nb–O 5.0 per nm² at 1.93–1.95 Å, Nb–Al 1.7 per nm² at 3.02 Å, Ir–La 5.0 per nm² at 3.23–3.73 Å", "structure": {"cell_A": [[3.775, 0.0, 0.0], [0.0, 16.015, 0.0], [0.0, 0.0, 44.8]], "symbols": "O La Al O O O La Al O O O La Al O O O La Al O O O La Al O O O La Al O O O La Al O O O La Al O O O La Al O O O La Al O O O La Al O O O La Al O O O La Al O O O La Al O O O La Al O O O La Al O O O La Al O O O La Al O O O La Al O O O La Al O O O La Al O O Nb Ir Nb Ir Nb Ir Nb Ir Nb Ir Nb Ir Nb Ir Nb Ir Nb Ir Nb Ir Nb Ir Nb Ir Nb Ir Nb Ir Nb Ir Nb Ir Nb Ir Nb Ir Nb Ir Nb Ir Nb Ir Nb Ir Nb Ir Nb Ir", "substrate_atoms": 105, "positions_from_the_learned_potential_A": [[1.89, 4.32, 7.11], [0.0, 5.28, 8.07], [1.89, 2.82, 8.18], [0.0, 2.53, 8.01], [1.89, 1.28, 9.32], [1.89, 3.9, 9.64], [3.77, 2.65, 10.82], [1.89, 5.34, 10.79], [0.0, 5.36, 10.79], [1.89, 4.06, 12.2], [1.89, 1.38, 12.09], [0.0, 0.0, 13.47], [1.89, 2.67, 13.47], [0.0, 2.67, 13.47], [1.89, 1.33, 14.8], [1.89, 4.0, 14.8], [0.0, 2.67, 16.14], [1.89, 0.0, 16.14], [0.0, 0.0, 16.14], [1.89, 4.0, 17.47], [1.89, 1.33, 17.47], [0.0, 0.0, 18.81], [1.89, 2.67, 18.81], [0.0, 2.67, 18.81], [1.89, 1.38, 20.19], [1.89, 4.05, 20.11], [3.77, 2.7, 21.39], [1.89, 15.99, 21.45], [0.0, 16.01, 21.45], [1.89, 3.92, 22.69], [1.89, 1.14, 22.94], [0.0, 15.98, 24.16], [1.89, 2.64, 23.93], [0.0, 2.53, 23.94], [1.89, 3.76, 25.31], [1.89, 9.66, 7.11], [0.0, 10.61, 8.07], [1.89, 8.16, 8.18], [0.0, 7.87, 8.01], [1.89, 6.62, 9.32], [1.89, 9.23, 9.64], [3.77, 7.99, 10.82], [1.89, 10.68, 10.79], [0.0, 10.7, 10.79], [1.89, 9.4, 12.2], [1.89, 6.72, 12.09], [0.0, 5.34, 13.47], [1.89, 8.01, 13.47], [0.0, 8.01, 13.47], [1.89, 6.67, 14.8], [1.89, 9.34, 14.8], [0.0, 8.01, 16.14], [1.89, 5.34, 16.14], [0.0, 5.34, 16.14], [1.89, 9.34, 17.47], [1.89, 6.67, 17.47], [0.0, 5.34, 18.81], [1.89, 8.01, 18.81], [0.0, 8.01, 18.81], [1.89, 6.73, 20.25], [1.89, 9.37, 20.13], [3.77, 7.99, 21.5], [1.89, 5.35, 21.54], [0.0, 5.38, 21.51], [1.89, 9.24, 22.75], [1.89, 6.53, 23.13], [3.77, 5.22, 24.36], [1.89, 8.09, 24.22], [0.0, 8.01, 24.22], [1.89, 9.75, 25.31], [1.89, 15.0, 7.11], [0.0, 15.95, 8.07], [1.89, 13.5, 8.18], [0.0, 13.21, 8.01], [1.89, 11.96, 9.32], [1.89, 14.57, 9.64], [3.77, 13.32, 10.82], [1.89, 0.0, 10.79], [0.0, 0.02, 10.79], [1.89, 14.74, 12.2], [1.89, 12.06, 12.09], [0.0, 10.68, 13.47], [1.89, 13.35, 13.47], [0.0, 13.35, 13.47], [1.89, 12.01, 14.8], [1.89, 14.68, 14.8], [0.0, 13.35, 16.14], [1.89, 10.68, 16.14], [0.0, 10.68, 16.14], [1.89, 14.68, 17.47], [1.89, 12.01, 17.47], [0.0, 10.68, 18.81], [1.89, 13.35, 18.81], [0.0, 13.35, 18.81], [1.89, 12.04, 20.2], [1.89, 14.71, 20.09], [3.77, 13.35, 21.41], [1.89, 10.65, 21.48], [0.0, 10.69, 21.51], [1.89, 14.57, 22.66], [1.89, 11.91, 22.97], [3.77, 10.67, 24.13], [1.89, 13.41, 24.04], [0.0, 13.27, 24.11], [1.89, 14.82, 25.19], [1.89, 12.81, 37.69], [3.77, 14.81, 37.55], [1.88, 14.81, 35.58], [3.77, 12.81, 35.59], [1.88, 12.81, 33.53], [3.77, 14.81, 33.52], [1.88, 14.78, 31.45], [3.77, 12.82, 31.4], [1.87, 12.85, 29.25], [3.77, 14.79, 29.29], [1.9, 15.07, 27.12], [3.75, 12.56, 27.3], [1.89, 8.8, 37.69], [3.77, 10.81, 37.55], [1.88, 10.81, 35.58], [3.77, 8.8, 35.59], [1.88, 8.81, 33.53], [3.77, 10.81, 33.52], [1.88, 10.85, 31.45], [3.77, 8.85, 31.48], [1.88, 8.81, 29.44], [3.77, 10.81, 29.37], [1.89, 10.64, 27.11], [3.77, 8.67, 27.55], [1.89, 4.8, 37.69], [3.77, 6.8, 37.55], [1.88, 6.8, 35.58], [3.77, 4.8, 35.59], [1.88, 4.8, 33.53], [3.77, 6.8, 33.52], [1.88, 6.82, 31.51], [3.77, 4.79, 31.5], [1.88, 4.78, 29.51], [3.77, 6.8, 29.52], [1.88, 6.71, 27.32], [3.77, 4.91, 27.53], [1.89, 0.8, 37.69], [3.77, 2.8, 37.55], [1.88, 2.8, 35.58], [3.77, 0.8, 35.59], [1.88, 0.8, 33.53], [3.77, 2.8, 33.52], [1.88, 2.78, 31.49], [3.77, 0.76, 31.45], [1.88, 0.85, 29.46], [3.77, 2.81, 29.38], [1.9, 2.93, 27.11], [3.77, 0.88, 27.39]], "relaxed_positions_A": [[1.89, 4.32, 7.11], [0.0, 5.28, 8.07], [1.89, 2.82, 8.18], [0.0, 2.53, 8.01], [1.89, 1.28, 9.32], [1.89, 3.9, 9.64], [3.77, 2.65, 10.82], [1.89, 5.34, 10.79], [0.0, 5.36, 10.79], [1.89, 4.06, 12.2], [1.89, 1.38, 12.09], [0.0, 0.0, 13.47], [1.89, 2.67, 13.47], [0.0, 2.67, 13.47], [1.89, 1.33, 14.8], [1.89, 4.0, 14.8], [0.0, 2.67, 16.14], [1.89, 0.0, 16.14], [0.0, 0.0, 16.14], [1.89, 4.0, 17.47], [1.89, 1.33, 17.47], [0.0, 0.0, 18.81], [1.89, 2.67, 18.81], [0.0, 2.67, 18.81], [1.89, 1.37, 20.19], [1.89, 4.04, 20.09], [3.78, 2.71, 21.44], [1.89, 16.01, 21.47], [-0.0, 16.04, 21.46], [1.89, 3.93, 22.67], [1.89, 1.23, 22.94], [-0.01, 15.98, 24.08], [1.89, 2.73, 23.98], [0.01, 2.58, 24.04], [1.9, 4.02, 25.25], [1.89, 9.66, 7.11], [0.0, 10.61, 8.07], [1.89, 8.16, 8.18], [0.0, 7.87, 8.01], [1.89, 6.62, 9.32], [1.89, 9.23, 9.64], [3.77, 7.99, 10.82], [1.89, 10.68, 10.79], [0.0, 10.7, 10.79], [1.89, 9.4, 12.2], [1.89, 6.72, 12.09], [0.0, 5.34, 13.47], [1.89, 8.01, 13.47], [0.0, 8.01, 13.47], [1.89, 6.67, 14.8], [1.89, 9.34, 14.8], [0.0, 8.01, 16.14], [1.89, 5.34, 16.14], [0.0, 5.34, 16.14], [1.89, 9.34, 17.47], [1.89, 6.67, 17.47], [0.0, 5.34, 18.81], [1.89, 8.01, 18.81], [0.0, 8.01, 18.81], [1.89, 6.71, 20.19], [1.89, 9.33, 20.19], [3.78, 7.98, 21.5], [1.89, 5.34, 21.48], [0.0, 5.36, 21.44], [1.89, 9.41, 22.97], [1.89, 6.58, 22.92], [3.79, 5.35, 24.36], [1.89, 7.96, 24.14], [0.0, 8.01, 24.03], [1.87, 11.9, 25.34], [1.89, 15.0, 7.11], [0.0, 15.95, 8.07], [1.89, 13.5, 8.18], [0.0, 13.21, 8.01], [1.89, 11.96, 9.32], [1.89, 14.57, 9.64], [3.77, 13.32, 10.82], [1.89, 0.0, 10.79], [0.0, 0.02, 10.79], [1.89, 14.74, 12.2], [1.89, 12.06, 12.09], [0.0, 10.68, 13.47], [1.89, 13.35, 13.47], [0.0, 13.35, 13.47], [1.89, 12.01, 14.8], [1.89, 14.68, 14.8], [0.0, 13.35, 16.14], [1.89, 10.68, 16.14], [0.0, 10.68, 16.14], [1.89, 14.68, 17.47], [1.89, 12.01, 17.47], [0.0, 10.68, 18.81], [1.89, 13.35, 18.81], [0.0, 13.35, 18.81], [1.89, 12.0, 20.14], [1.89, 14.71, 20.11], [3.77, 13.34, 21.49], [1.89, 10.68, 21.49], [-0.0, 10.66, 21.5], [1.88, 14.66, 22.76], [1.88, 12.03, 22.79], [3.77, 10.75, 24.15], [1.88, 13.39, 24.16], [-0.01, 13.38, 24.07], [1.87, 14.96, 25.33], [1.9, 13.59, 37.8], [3.79, 15.59, 37.66], [1.9, 15.6, 35.68], [3.78, 13.59, 35.69], [1.89, 13.59, 33.63], [3.78, 15.59, 33.63], [1.9, 15.62, 31.57], [3.77, 13.6, 31.58], [1.88, 13.57, 29.46], [3.81, 15.62, 29.56], [1.89, 15.59, 27.17], [3.73, 13.56, 27.74], [1.9, 9.59, 37.8], [3.79, 11.59, 37.66], [1.9, 11.59, 35.68], [3.78, 9.59, 35.69], [1.89, 9.59, 33.63], [3.78, 11.59, 33.63], [1.9, 11.59, 31.59], [3.78, 9.59, 31.59], [1.89, 9.53, 29.53], [3.8, 11.54, 29.56], [1.89, 11.44, 27.21], [3.75, 9.64, 27.52], [1.9, 5.58, 37.8], [3.79, 7.58, 37.66], [1.9, 7.59, 35.68], [3.78, 5.58, 35.69], [1.89, 5.59, 33.63], [3.78, 7.59, 33.63], [1.9, 7.59, 31.59], [3.79, 5.58, 31.58], [1.9, 5.62, 29.57], [3.79, 7.61, 29.52], [1.93, 7.53, 27.13], [3.79, 5.65, 27.57], [1.9, 1.58, 37.8], [3.79, 3.58, 37.66], [1.9, 3.58, 35.68], [3.78, 1.58, 35.69], [1.89, 1.58, 33.63], [3.78, 3.58, 33.63], [1.9, 3.57, 31.58], [3.78, 1.59, 31.55], [1.87, 1.65, 29.41], [3.8, 3.59, 29.48], [1.95, 3.84, 27.18], [3.7, 1.41, 27.52]], "largest_force_eV_per_A": 0.073}, "notes_on_the_results": {"warnings": ["LaAlO₃'s bare levels, and so the dipole, are those of its partly filled plane, and may be far from a real surface's. So may the line-up, where the crystals hardly bond.", "The joined cell has rearranged, moving an atom of O in LaAlO₃ by 2.6 Å, and another search could end elsewhere."]}, "run_times": ["structure search with the learned potential PET-MAD and D3 (153 atoms): 318 s on 16 vCPUs (AMD EPYC).", "r²SCAN+rVV10 potentials and edges of a bulk crystal in our DFT code (5 atoms): 4 s on 16 vCPUs (AMD EPYC).", "HSE06 band edges of a bulk crystal in our DFT code (5 atoms): 5 s on 16 vCPUs (AMD EPYC).", "r²SCAN+rVV10 relaxation of a slab in our DFT code, 3 runs (48 to 153 atoms): 82 to 1,412 s each on 16 vCPUs (AMD EPYC, Intel Xeon).", "r²SCAN+rVV10 single point of a slab in our DFT code, 3 runs (48 to 153 atoms): 102 to 331 s each on 16 vCPUs (AMD EPYC, Intel Xeon)."]}